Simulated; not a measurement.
{"film": "amorphous In–Mg–Zn oxide (In:Mg:Zn = 3:1:2)", "defect": "an oxygen vacancy", "series": "Oxygen vacancies in amorphous In–Mg–Zn oxide (In:Mg:Zn = 3:1:2), from site to site", "method": "Plane-wave PAW DFT in our DFT code, at the one k-point (¼, ¼, ¼) and at the film's own fixed lattice. r²SCAN found the structures, with the middle of a smooth cutoff at 330 eV in the searches and then at 540 eV. HSE06, DD-PBE0 and HISS are single points at those structures, at 510 eV. DD-PBE0 has 1/ε∞ = 0.265 of exact exchange, by the film's calculated ε∞, and HISS is a double range-separated hybrid. An even number of electrons was relaxed without spin, and then tested for a lower magnetic state in r²SCAN, but in the hybrids only at saddles with a narrow gap. \"HSE06, relaxed\" is no single point, but has each structure converged again in HSE06. At each charge DFT relaxed starting structures about the site, and for a full shell that stayed there a learned potential proposed more. The lowest form at the site was taken, which needn't be the lowest in the cell. Where hops were searched, it then settled, step by step, into any lower minimum that it reaches with its electrons kept, either over less than 0.2 eV or, if that minimum is no hop away, by a way no higher than its lowest hop. Values are for the settled form unless they say otherwise. A vacancy lies at that O site of the perfect film which is left over when all O are matched to those by the least movement, so it can move while trapped electrons stay on some of the same metals. An ionised one often settles at another site, and its main level then includes that move. Annealing, which wasn't done, would let an ionised one find lower sites and the glass close up further about it, and so raise its levels. Where no other start held two electrons, some moved metals or an O by 1 to 3 Å to make room for them, and how fast such a form arises is unknown. A hop moves an O or H by over 1.5 Å to another site, or changes what an H is bonded to. It keeps any trapped electrons at every minimum and saddle on its way, and in r²SCAN has a barrier back of at least 0.15 eV. Its barrier is r²SCAN's highest saddle over the start, with no zero-point energy or correction for images. Where it has several, those within 0.1 eV of that one were tested too, and some lower ones, as where its prefactor is large. Its rate adds the waiting time over any of them that lengthens the wait by a quarter or more in some method. An untested one may still be the slowest. A rate is along that one way, and counts no time in any minimum but the start. A hop's end may fall further. A single hop may be undone, so these aren't the activation energies of diffusion. Climbing-image nudged elastic bands (NEBs) ran towards the likeliest neighbouring minima. A saddle was sought at each hump, and any that converged was relaxed down both sides, until saddles, or NEBs with no hump, joined the two ends, or a few rounds had run. The lowest hops found are given, with each sort of end in turn. Rates are from harmonic transition-state theory with quantum modes and no thermal expansion, times Skodje and Truhlar's tunnelling factor for a parabolic barrier. A prefactor is one saddle's rate divided by exp(−barrier/kT), so it includes the zero-point energy, which the barrier leaves out. Every method's rate has r²SCAN's prefactor, in which any other mode within 15 cm⁻¹ of zero counts as 15. The modes are the whole cell's, at the lower cutoff. Structures and charges are r²SCAN's. A metal counts as bonded to O and to H within 2.65 and 2.45 Å for In, 2.65 and 2.45 Å for Mg and 2.5 and 2.25 Å for Zn. A bond to O is broken or made if it passes that by 0.15 Å on both sides. Coordinates are in Å from the O, the vacant site, the H or the middle of two H.", "film's_making": "The film is modelled by 6 cubic and periodic cells of 162 atoms, with no surface and no hydrogen of their own. They're fully oxidised (In at +3, Mg at +2, Zn at +2), so no cation dopes them, and they have no carriers. A learned potential cooled each from a melt, at 30 K/ps from 1,900 to 700 K, at no pressure. Its cations began mixed at random, and cells so small can't show whether they would separate. 1 more of this film's cells was dropped for beginning to crystallise. r²SCAN relaxed the cells to zero pressure, though a cube keeps a shear stress, mostly of 1 to 2 GPa, and aged them: it put a vacancy (neutral, and +2) or a proton at each O, or a hydride beside each metal atom, relaxed, undid that and relaxed again, and kept forms that were over 0.04 eV lower with no O–O or metal–metal bond. A wider search can still find lower ones. A sputtered or ALD film isn't made so, and its structure may differ.", "known_errors": "A random sample of defects was repeated, across some tens of amorphous oxides of In or Sn with various other cations. At the same structures, 55 r²SCAN barriers differed in VASP by 0.04 eV (root mean square; 5% of their mean). Against the RPA at the same structures, 227 barriers differed by 14% of their mean in r²SCAN, 8% in HSE06, 7% in DD-PBE0 and 18% in HISS (root mean squares). On average r²SCAN's were 7% lower, and HISS's 7% higher. The following tests are of the same methods in amorphous In–Ga–Zn oxides, and not in this film. At 34 sites r²SCAN's search was repeated with twice the effort and another seed. Of their 50 lowest barriers, 37 stayed within 0.05 eV. The rest moved by a median of 24%, and three several-fold, mostly as the defect began in another form. At the full cutoff and with opposite finite differences, 12 hops' r²SCAN prefactors moved by 0.08 of a decade (root mean square; 20%), but the harmonic approximation itself wasn't tested. Converged again in cells eight times as large, in r²SCAN at the lower cutoff, 61 barriers moved by 0.10 eV (root mean square; 12% of their mean), and most where the defect rearranges the film widely. Nine more had saddles whose filled level lay over r²SCAN's conduction edge or within 0.3 eV of it, and at least four of those ionised. Even with their electrons kept at the defect, the nine fell by 25% on average (17% in HSE06 at those structures), and two by over 75%. ", "lab_check": "Nothing that this method gives for defects in this film has been checked against measurements. Against six measured amorphous oxides with Sn or Mg, HSE06's gaps were on average 31% too narrow, and HISS's and DD-PBE0's 12 and 15% off (root mean squares). What follows is of the same method in oxides of In, Ga and Zn alone. We found no measured barrier or rate that is known to be this defect's, so these values are unchecked. Models of films' anneals and transistors' drift that were built on like calculations have missed their tests against measurements.", "cell": {"atoms": "In36 Mg12 Zn24 O90", "side_Å": 12.67, "film's_density_g/cm³": 5.93}, "site": "cell 2, site 157 (In3Mg), an O that was chosen at random, apart from its cell's others", "charges": [{"charge": "+2", "start": {"vacant_O_site_in_the_perfect_film": {"its_metals_(and_how_many_O_each_has)": "Mg at 2.05 Å (5 O), In at 2.06 Å (5 O), In at 2.28 Å (5 O), In at 2.33 Å (6 O)", "Bader_charge_e": -1.35, "electron's_potential_energy_over_the_mean_at_O_eV": 0.38}}, "search": "11 relaxations at neighbouring places, 16 NEBs and 16 saddles", "hops": [{"hop": "the vacancy moves", "saddles_on_the_way": 2, "at_the_highest": "a rearrangement on the way", "film's_change": {"furthest_move": "O by 2.89 Å", "move_over_0.5_Å": "6 O, 2 In and 1 Zn", "bonds_broken": "6 In–O, 2 Mg–O and 3 Zn–O", "bonds_made": "6 In–O, 2 Mg–O and 1 Zn–O"}, "saddle": {"its_unstable_mode_moves_most": "O", "moving_O's_metals": "Mg at 1.90 Å (5 O), In at 2.09 Å (6 O), In at 2.18 Å (6 O)", "atoms_within_3.5_Å_of_the_moving_O_xyz": "O 0.00 0.00 0.00; Mg -0.26 -1.87 -0.19; In -1.38 1.32 0.84; In 1.53 1.55 -0.08; O 0.57 1.53 1.93; O -0.17 2.71 -0.69; O 0.10 -1.74 -2.22; In 0.63 -0.36 2.81; O 2.37 0.43 -1.76; O -0.08 -2.22 2.05; O -2.26 -2.09 -0.18; O -2.16 0.07 2.47; In -1.30 -0.45 -2.99; Zn 3.31 -0.72 -0.53", "imaginary_wavenumber_cm⁻¹": 69}, "end": {"metals_about_the_emptied_site": "In2MgZn"}, "end_over_the_start_eV": {"r²SCAN": 0.5, "HSE06": 0.59, "DD-PBE0": 0.59, "HISS": 0.66, "HSE06, relaxed": 0.58}, "barrier_eV": {"r²SCAN": 0.76, "HSE06": 0.79, "DD-PBE0": 0.79, "HISS": 0.78, "HSE06, relaxed": 0.77}, "barrier's_range_across_methods": {"eV": 0.03, "percent_of_their_mean": 4}, "zero-point_change_eV": -0.01, "rates": {"100 °C": {"prefactor_THz": 140.0, "log10_of_the_rate_per_second": {"r²SCAN": 3.9, "HSE06": 3.5, "DD-PBE0": 3.5, "HISS": 3.6, "HSE06, relaxed": 3.8}, "range_in_decades": 0.4}, "250 °C": {"prefactor_THz": 160.0, "log10_of_the_rate_per_second": {"r²SCAN": 6.9, "HSE06": 6.6, "DD-PBE0": 6.6, "HISS": 6.7, "HSE06, relaxed": 6.8}, "range_in_decades": 0.3}, "400 °C": {"prefactor_THz": 170.0, "log10_of_the_rate_per_second": {"r²SCAN": 8.6, "HSE06": 8.3, "DD-PBE0": 8.4, "HISS": 8.4, "HSE06, relaxed": 8.5}, "range_in_decades": 0.2}}}, {"hop": "the vacancy moves", "saddles_on_the_way": 3, "at_the_highest": "a rearrangement on the way", "film's_change": {"furthest_move": "O by 2.09 Å", "move_over_0.5_Å": "2 O, 1 Zn, 2 Mg and 1 In", "bonds_broken": "2 In–O, 2 Mg–O and 1 Zn–O", "bonds_made": "5 In–O, 1 Mg–O and 1 Zn–O"}, "saddle": {"its_unstable_mode_moves_most": "O", "moving_O's_metals": "Mg at 1.90 Å (4 O), In at 2.10 Å (6 O)", "atoms_within_3.5_Å_of_the_moving_O_xyz": "O 0.00 0.00 0.00; Mg 1.54 -1.09 -0.21; In -0.05 1.94 0.81; In 0.10 0.27 -2.71; In -0.89 -1.17 2.36; O 1.67 -0.95 -2.15; O -0.85 0.96 2.60; O -2.18 1.93 0.32; O 3.03 -0.81 0.99; O 1.96 1.99 1.77; O 1.34 -3.08 -0.17; O -0.95 2.04 -2.57", "imaginary_wavenumber_cm⁻¹": 148}, "end": {"metals_about_the_emptied_site": "In2Mg2"}, "end_over_the_start_eV": {"r²SCAN": 0.92, "HSE06": 1.01, "DD-PBE0": 1.0, "HISS": 0.97, "HSE06, relaxed": 1.01}, "barrier_eV": {"r²SCAN": 1.13, "HSE06": 1.24, "DD-PBE0": 1.24, "HISS": 1.26, "HSE06, relaxed": 1.24}, "barrier's_range_across_methods": {"eV": 0.13, "percent_of_their_mean": 11}, "zero-point_change_eV": 0.04, "rates": {"100 °C": {"prefactor_THz": 0.38, "log10_of_the_rate_per_second": {"r²SCAN": -3.7, "HSE06": -5.2, "DD-PBE0": -5.2, "HISS": -5.5, "HSE06, relaxed": -5.2}, "range_in_decades": 1.8}, "250 °C": {"prefactor_THz": 0.48, "log10_of_the_rate_per_second": {"r²SCAN": 0.8, "HSE06": -0.3, "DD-PBE0": -0.3, "HISS": -0.5, "HSE06, relaxed": -0.3}, "range_in_decades": 1.3}, "400 °C": {"prefactor_THz": 0.53, "log10_of_the_rate_per_second": {"r²SCAN": 3.2, "HSE06": 2.4, "DD-PBE0": 2.4, "HISS": 2.3, "HSE06, relaxed": 2.4}, "range_in_decades": 1.0}}}, {"hop": "the vacancy moves", "saddles_on_the_way": 3, "film's_change": {"furthest_move": "O by 2.42 Å", "move_over_0.5_Å": "4 O, 1 In and 1 Zn", "bonds_broken": "2 In–O, 2 Mg–O and 3 Zn–O", "bonds_made": "5 In–O, 1 Mg–O and 1 Zn–O"}, "saddle": {"its_unstable_mode_moves_most": "O", "moving_O's_metals": "In at 2.04 Å (5 O), Zn at 2.05 Å (5 O), In at 2.06 Å (5 O)", "atoms_within_3.5_Å_of_the_moving_O_xyz": "O 0.00 0.00 0.00; In 0.77 1.87 0.28; Zn -0.67 0.21 -1.92; In -0.29 -1.86 0.83; O -0.80 2.12 -1.39; Zn -2.85 0.07 0.41; O 0.95 -2.72 -0.57; O -2.38 -1.81 0.30; O 1.72 -1.64 1.87; In 2.77 -1.57 0.02; O -1.20 -1.63 -2.53; O 2.60 1.40 1.55; O -3.04 0.19 -1.59", "imaginary_wavenumber_cm⁻¹": 101}, "end": {"metals_about_the_emptied_site": "In2Zn2"}, "end_over_the_start_eV": {"r²SCAN": 1.03, "HSE06": 1.13, "DD-PBE0": 1.13, "HISS": 1.2, "HSE06, relaxed": 1.13}, "barrier_eV": {"r²SCAN": 1.26, "HSE06": 1.36, "DD-PBE0": 1.36, "HISS": 1.44, "HSE06, relaxed": 1.36}, "barrier's_range_across_methods": {"eV": 0.17, "percent_of_their_mean": 13}, "zero-point_change_eV": 0.01, "rates": {"100 °C": {"prefactor_THz": 0.93, "log10_of_the_rate_per_second": {"r²SCAN": -5.1, "HSE06": -6.3, "DD-PBE0": -6.4, "HISS": -7.4, "HSE06, relaxed": -6.4}, "range_in_decades": 2.3}, "250 °C": {"prefactor_THz": 1.0, "log10_of_the_rate_per_second": {"r²SCAN": -0.2, "HSE06": -1.1, "DD-PBE0": -1.1, "HISS": -1.8, "HSE06, relaxed": -1.1}, "range_in_decades": 1.7}, "400 °C": {"prefactor_THz": 1.0, "log10_of_the_rate_per_second": {"r²SCAN": 2.6, "HSE06": 1.9, "DD-PBE0": 1.9, "HISS": 1.3, "HSE06, relaxed": 1.8}, "range_in_decades": 1.3}}}]}], "note_on_the_runs": "A run of rough relaxations has up to four, with the time of all and the steps of the longest.", "run_times": ["rough r²SCAN relaxations of a search, in our DFT code, 3 runs (161 atoms): 328 to 511 s each on 4 vCPUs (AMD EPYC).", "rough r²SCAN bands, with their saddles and descents, in our DFT code, 16 runs (161 atoms): 170 to 1,618 s each on 4 vCPUs (AMD EPYC, Intel Xeon).", "r²SCAN saddle search and single point, in our DFT code, 3 runs (161 atoms): 195 to 344 s each on 8 vCPUs (AMD EPYC, Intel Xeon).", "single points in HSE06, DD-PBE0, HISS, with the search for lower states, in our DFT code, 6 runs (161 atoms): 603 to 1,039 s each on 16 vCPUs (AMD EPYC, Intel Xeon).", "HSE06 saddle search and single point, in our DFT code, 3 runs (161 atoms): 833 to 1,362 s each on 16 vCPUs (AMD EPYC, Intel Xeon).", "r²SCAN relaxation and single point, in our DFT code, 3 runs (161 atoms): 156 to 536 s each on 8 vCPUs (AMD EPYC, Intel Xeon).", "HSE06 relaxation and single point, in our DFT code, 3 runs (161 atoms): 336 to 404 s each on 16 vCPUs (AMD EPYC).", "the whole cell's rough r²SCAN force constants, by finite differences, in our DFT code, 4 runs (161 atoms): 177 to 193 s each on one H100."]}